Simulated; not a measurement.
{"series": "Core-level shifts of the host's atoms around a guest on a site of O next to Zr on a site of Ga in β-Ga₂O₃", "what_changes": "the guest and the charge, and with them at times the shape or the kind of site", "about": "These values are gathered from the members' own records, and the series may have further members that aren't given here. A pair of members is compared in the methods that have both. The methods disagree on it if two put it in opposite orders, each by more than any stated margin, and it's otherwise too close to tell if one is within that margin. Signs are counted likewise. A percentage is null where the mean size is within the margin. Agreement between methods doesn't show that they're right.", "quantities": [{"quantity": "the Ga 2p shift of the defect's own Ga, or else of the one whose bonds it changes most, or if our count of bonds finds none, of the one within 5.5 Å that has the largest initial-state shift, against its own site in the perfect crystal (or, if it's on none, the mean of the sites), in eV", "methods_and_checks": ["Each is a ΔSCF shift in VASP, with a whole core hole, on r²SCAN's structure in a cell of 170 sites, and is positive for a higher binding energy. A small v is a vacancy. This method missed its lab check: r²SCAN's shifts of hosts' atoms were a mean 56% off those measured for the same bonds at surfaces, at interfaces and in films, mostly too large at charged defects and too small at neutral ones, and its shifts of guests were 89% off. That of Si–H in silicon had the wrong sign, and no metal's line was checked."], "members": [{"member": "C_O–Zr_Ga(-1)", "note": "The Ga is on or near a site of its own, 1.9 Å from the nearest part of the defect, and has 1 C at 1.93 Å and 5 O at 1.93 to 2.46 Å. The site of Ga that holds Zr is of kind 2 of 2, which has 6 O at 1.94 to 2.08 Å in the perfect crystal. The site of O that holds C is of kind 1 of 3, which has 4 Ga at 1.87 to 2.08 Å in the perfect crystal.", "r²SCAN": -1.06, "HSE06": -1.11, "PBEsol": -0.99}, {"member": "N_O–Zr_Ga(0)", "note": "The Ga is on or near a site of its own, 2.0 Å from the nearest part of the defect, and has 5 O at 1.93 to 2.25 Å and 1 N at 1.95 Å. The site of O that holds N is of kind 1 of 3, which has 4 Ga at 1.87 to 2.07 Å in the perfect crystal. The site of Ga that holds Zr is of kind 2 of 2, which has 6 O at 1.94 to 2.07 Å in the perfect crystal.", "r²SCAN": -0.31, "HSE06": -0.33, "PBEsol": -0.29}], "agreement": {"margin": 0.1, "all methods": {"on_each_member's_sign": {"agree": 2, "disagree": 0}, "on_each_pair's_order": {"agree": 1, "disagree": 0}}, "HSE06 against r²SCAN": {"on_each_member's_sign": {"agree": 2, "disagree": 0}, "on_each_pair's_order": {"agree": 1, "disagree": 0}, "mean_difference": -0.035, "mean_absolute_difference_as_percent_of_the_mean_size": 5.1, "mean_absolute_difference_in_changes_between_members_as_percent_of_their_mean_size": 4.0}, "PBEsol against r²SCAN": {"on_each_member's_sign": {"agree": 2, "disagree": 0}, "on_each_pair's_order": {"agree": 1, "disagree": 0}, "mean_difference": 0.045, "mean_absolute_difference_as_percent_of_the_mean_size": 6.6, "mean_absolute_difference_in_changes_between_members_as_percent_of_their_mean_size": 6.7}}}]}